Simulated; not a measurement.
{"material": "Pnna GeAsSe(001) on Pca2₁ ZrO₂(100)", "family": "junctions of semiconductors and insulators", "design": {"substrate": "ZrO2 Pca2_1", "film": "GeAsSe", "fit": 1}, "method": "One abrupt interface between two stoichiometric slabs in vacuum, at 0 K, with the film strained to the substrate. Indices are on the axes of each space group's standard setting. Each crystal was relaxed beforehand in r²SCAN+rVV10 in VASP. The learned potential PET-MAD ranked its faces and endings, and with D3 chose the arrangement, and but for magnetic metals and some other magnets set the film's thinning and inner displacements and each slab's far face, which DFT holds as they are. r²SCAN+rVV10 in our DFT code (PAW, 480 eV, dipole correction) relaxed up to 6 Å on each side of the interface, and the same atoms of each slab alone, for up to three pairs of endings. The values are those of the pair with the highest work of separation less the cost of its two cuts, which is the potential's less what the bare slabs gain in DFT. Band edges are those of the unstrained bulk crystals in HSE06, plus any spin–orbit shift from r²SCAN in VASP, lined up by the atoms' potentials in each slab's middle, and followed to the interface along any field there.", "check_against_measurements": {"summary": "The valence offsets were compared with published measurements on 103 pairs, whatever face was measured, and the conduction offsets on 40, many of them derived from measured gaps. They were 0.91 and 0.93 eV off (root mean square). Half of the valence offsets were within 0.38 eV, but 19 missed by over 1 eV, and the worst by 3.9 eV. Sorted afterwards, those with a face that is said to be made neutral by a partly filled plane, or with a warning of a field, did no better than predicting no change, and those with a gap of over 6 eV were about 1.2 eV off. The work and the dipole are unchecked. About a fifth of the library was added after this comparison: most of its magnets, ordered alloys and semimetals, every crystal of over 24 atoms, and those with Pr, Nd or a noble gas.", "properties": {"valence offset": {"bar": "missed, with a mean error in a change of 0.92 eV, against a bar of 0.35 and 1.76 for predicting no change", "least_change_taken_as_resolved": "0.95 eV"}, "conduction offset": {"bar": "missed, with a mean error in a change of 0.70 eV, against a bar of 0.35 and 1.42 for predicting no change", "least_change_taken_as_resolved": "0.95 eV"}}}, "warnings": ["Nothing tests how far the two crystals would react in time, or whether this interface could be grown. Other faces, endings or oxygen contents can give very different values."], "caution": "Some of these results are doubtful; see the notes after them.", "substrate": {"formula": "ZrO2", "space_group": "Pca2_1", "lattice_lengths_A": [5.272, 5.064, 5.085], "face": "(100)", "cells_in_the_ending": 1, "outer_planes_before_relaxing": "O, O at 0.5 Å, Zr at 1.1 Å, Zr at 1.4 Å (the cut goes through a plane of O₂, and leaves it partly filled, with O)", "on_the_relaxed_bare_face": "each element's outermost atom lies at a depth of 0.0 Å for O and 0.9 Å for Zr", "hse06_gap_eV": 5.5, "r2scan_rvv10_gap_without_spin_orbit_coupling_eV": 4.39, "spin_orbit_coupling_included": true, "bare_ionisation_energy_eV": 8.54, "bare_electron_affinity_eV": 3.04}, "film": {"formula": "GeAsSe", "space_group": "Pnna", "lattice_lengths_A": [5.091, 10.189, 11.843], "face": "(001)", "cells_in_the_ending": 1, "outer_planes_before_relaxing": "As₂Se₂, Ge₃ at 1.6 Å, Ge at 1.8 Å", "on_the_relaxed_bare_face": "each element's outermost atom lies at a depth of 0.0 Å for Se, 0.3 Å for As and 1.5 Å for Ge", "note": "The lattice lengths are the unstrained crystal's, and the bare levels the strained film's.", "hse06_gap_eV": 2.28, "r2scan_rvv10_gap_without_spin_orbit_coupling_eV": 1.83, "spin_orbit_coupling_included": true, "bare_ionisation_energy_eV": 6.02, "bare_electron_affinity_eV": 3.74}, "fit": "1 cell of GeAsSe(001) on 2 of ZrO₂(100), with [100] along [010], in 51.5 Å² and 132 atoms; the film is strained by −0.2% and −0.5% in the plane and +0.6% along its normal", "values": {"valence_offset_eV": 1.71, "conduction_offset_eV": -1.51, "work_of_separation_J_per_m2": 0.48, "shortest_distance_across_A": 2.95, "interface_dipole_eV": -0.81, "alignment": "straddling (type I), with the lower conduction edge in GeAsSe and the higher valence edge in GeAsSe"}, "standard_errors": {}, "definitions": {"valence_offset_eV": "The film's valence edge less the substrate's.", "conduction_offset_eV": "The film's conduction edge less the substrate's.", "work_of_separation_J_per_m2": "The energy to part the interface into two relaxed slabs, with the film still strained.", "shortest_distance_across_A": "The shortest distance between an atom of the substrate and one of the film.", "interface_dipole_eV": "How far joining raises the film's levels against the substrate's, from where a common vacuum level puts them."}, "search": ["the learned potential PET-MAD, with D3's dispersion, relaxed 32 placings, and has a work of separation of 0.50 J/m² for this one", "ZrO₂ ends, before relaxing and in one cell of its face, in O, O at 0.5 Å, Zr at 1.1 Å, Zr at 1.4 Å (the cut goes through a plane of O₂, and leaves it partly filled, with O)", "GeAsSe ends, before relaxing and in one cell of its face, in As₂Se₂, Ge₃ at 1.6 Å, Ge at 1.8 Å"], "other_endings": [], "bonding": "shortest distance across 2.95 Å (Se–O, the film's atom first); contacts within 1.17 times their covalent radii and 0.7 Å of both atoms' shortest: As–Zr 3.9 per nm² at 3.27–3.30 Å, Se–Zr 3.9 per nm² at 3.30–3.35 Å", "structure": {"cell_A": [[5.064, 0.0, 0.0], [0.0, 10.171, 0.0], [0.0, 0.0, 56.0]], "symbols": "O O Zr Zr O O O O Zr Zr O O O O Zr Zr O O O O Zr Zr O O O O Zr Zr O O O O Zr Zr O O O O Zr Zr O O O O Zr Zr O O O O Zr Zr O O O O Zr Zr O O O O Zr Zr O O O O Zr Zr O O O O Zr Zr O O O O Zr Zr O O Se Se As As Ge Ge Ge Ge As As Se Se Se Se As As Ge Ge Ge Ge As As Se Se Se Se As As Ge Ge Ge Ge As As Se Se Se Se As As Ge Ge Ge Ge As As Se Se", "substrate_atoms": 84, "positions_from_the_learned_potential_A": [[0.03, 3.84, 7.49], [2.51, 1.14, 7.67], [1.22, 2.55, 8.44], [3.83, 10.12, 8.59], [2.74, 3.48, 9.29], [0.1, 1.27, 9.55], [0.11, 3.8, 10.08], [2.77, 0.86, 10.41], [3.85, 2.54, 11.03], [1.19, 10.15, 11.32], [2.21, 3.31, 11.92], [4.89, 1.26, 12.33], [4.88, 3.8, 12.66], [2.17, 0.71, 13.13], [1.18, 2.55, 13.66], [3.88, 0.01, 13.99], [2.89, 3.25, 14.52], [0.19, 1.27, 15.05], [0.19, 3.81, 15.24], [2.89, 0.71, 15.76], [3.88, 2.55, 16.3], [1.18, 0.01, 16.62], [2.17, 3.25, 17.16], [4.87, 1.27, 17.69], [4.87, 3.81, 17.87], [2.17, 0.71, 18.4], [1.18, 2.55, 18.93], [3.88, 0.01, 19.26], [2.89, 3.25, 19.8], [0.19, 1.26, 20.28], [0.17, 3.81, 20.6], [2.86, 0.76, 21.01], [3.86, 2.52, 21.6], [1.2, 0.01, 21.88], [2.28, 3.4, 22.5], [4.97, 1.29, 22.85], [4.97, 3.85, 23.4], [2.35, 0.95, 23.61], [1.26, 2.52, 24.3], [3.86, 0.03, 24.49], [2.61, 3.65, 25.25], [0.04, 1.29, 25.43], [0.03, 8.92, 7.49], [2.51, 6.23, 7.67], [1.22, 7.64, 8.44], [3.83, 5.04, 8.59], [2.74, 8.57, 9.29], [0.1, 6.35, 9.55], [0.11, 8.89, 10.08], [2.77, 5.95, 10.41], [3.85, 7.63, 11.03], [1.19, 5.06, 11.32], [2.21, 8.4, 11.92], [4.89, 6.35, 12.33], [4.88, 8.89, 12.66], [2.17, 5.79, 13.13], [1.18, 7.64, 13.66], [3.88, 5.09, 13.99], [2.89, 8.34, 14.52], [0.19, 6.36, 15.05], [0.19, 8.9, 15.24], [2.89, 5.79, 15.76], [3.88, 7.64, 16.3], [1.18, 5.09, 16.62], [2.17, 8.34, 17.16], [4.87, 6.36, 17.69], [4.87, 8.9, 17.87], [2.17, 5.79, 18.4], [1.18, 7.64, 18.93], [3.88, 5.09, 19.26], [2.89, 8.34, 19.8], [0.18, 6.35, 20.28], [0.18, 8.89, 20.59], [2.86, 5.85, 21.02], [3.87, 7.61, 21.59], [1.2, 5.1, 21.89], [2.28, 8.48, 22.5], [4.96, 6.37, 22.85], [4.95, 8.92, 23.35], [2.32, 6.01, 23.66], [1.23, 7.6, 24.29], [3.86, 5.12, 24.55], [2.53, 8.8, 25.23], [5.01, 6.48, 25.44], [4.75, 6.61, 48.51], [2.92, 3.45, 48.51], [0.43, 0.81, 48.24], [2.17, 9.25, 48.24], [3.83, 5.03, 47.03], [1.54, 2.48, 46.84], [1.06, 7.58, 46.83], [3.83, 10.11, 46.63], [0.43, 4.15, 45.43], [2.17, 5.91, 45.43], [4.72, 8.52, 45.15], [2.94, 1.55, 45.16], [0.39, 1.52, 42.5], [2.22, 8.58, 42.51], [4.71, 5.93, 42.29], [2.97, 4.16, 42.3], [1.31, 10.13, 40.99], [3.62, 7.6, 40.85], [4.06, 2.5, 40.84], [1.31, 5.04, 40.69], [4.71, 9.25, 39.4], [2.98, 0.85, 39.39], [0.4, 3.48, 39.19], [2.23, 6.6, 39.19], [4.76, 6.6, 36.55], [2.93, 3.48, 36.55], [0.44, 0.84, 36.34], [2.17, 9.24, 36.34], [3.84, 5.04, 35.04], [1.53, 2.51, 34.9], [1.09, 7.59, 34.89], [3.84, 10.13, 34.74], [0.44, 4.16, 33.44], [2.18, 5.93, 33.44], [4.75, 8.57, 33.23], [2.92, 1.52, 33.24], [0.38, 1.55, 30.54], [2.22, 8.58, 30.56], [4.71, 5.94, 30.39], [2.96, 4.16, 30.37], [1.31, 10.15, 29.06], [3.64, 7.59, 28.93], [4.03, 2.53, 28.89], [1.3, 5.07, 28.8], [4.72, 9.25, 27.5], [2.96, 0.84, 27.49], [0.4, 3.52, 27.29], [2.21, 6.63, 27.31]], "relaxed_positions_A": [[0.03, 3.84, 7.49], [2.51, 1.14, 7.67], [1.22, 2.55, 8.44], [3.83, 10.12, 8.59], [2.74, 3.48, 9.29], [0.1, 1.27, 9.55], [0.11, 3.8, 10.08], [2.77, 0.86, 10.41], [3.85, 2.54, 11.03], [1.19, 10.15, 11.32], [2.21, 3.31, 11.92], [4.89, 1.26, 12.33], [4.88, 3.8, 12.66], [2.17, 0.71, 13.13], [1.18, 2.55, 13.66], [3.88, 0.01, 13.99], [2.89, 3.25, 14.52], [0.19, 1.27, 15.05], [0.19, 3.81, 15.24], [2.89, 0.71, 15.76], [3.88, 2.55, 16.3], [1.18, 0.01, 16.62], [2.17, 3.25, 17.16], [4.87, 1.27, 17.69], [4.87, 3.81, 17.87], [2.17, 0.71, 18.4], [1.18, 2.55, 18.93], [3.88, 0.01, 19.26], [2.89, 3.25, 19.8], [0.19, 1.26, 20.27], [0.17, 3.81, 20.6], [2.87, 0.76, 21.0], [3.87, 2.52, 21.6], [1.21, 0.01, 21.88], [2.28, 3.39, 22.49], [4.97, 1.28, 22.84], [4.98, 3.84, 23.4], [2.35, 0.95, 23.6], [1.26, 2.51, 24.31], [3.86, 0.03, 24.49], [2.62, 3.64, 25.24], [0.05, 1.28, 25.42], [0.03, 8.92, 7.49], [2.51, 6.23, 7.67], [1.22, 7.64, 8.44], [3.83, 5.04, 8.59], [2.74, 8.57, 9.29], [0.1, 6.35, 9.55], [0.11, 8.89, 10.08], [2.77, 5.95, 10.41], [3.85, 7.63, 11.03], [1.19, 5.06, 11.32], [2.21, 8.4, 11.92], [4.89, 6.35, 12.33], [4.88, 8.89, 12.66], [2.17, 5.79, 13.13], [1.18, 7.64, 13.66], [3.88, 5.09, 13.99], [2.89, 8.34, 14.52], [0.19, 6.36, 15.05], [0.19, 8.9, 15.24], [2.89, 5.79, 15.76], [3.88, 7.64, 16.3], [1.18, 5.09, 16.62], [2.17, 8.34, 17.16], [4.87, 6.36, 17.69], [4.87, 8.9, 17.87], [2.17, 5.79, 18.4], [1.18, 7.64, 18.93], [3.88, 5.09, 19.26], [2.89, 8.34, 19.8], [0.19, 6.35, 20.27], [0.18, 8.9, 20.58], [2.86, 5.85, 21.02], [3.87, 7.61, 21.6], [1.21, 5.09, 21.9], [2.27, 8.46, 22.48], [4.95, 6.36, 22.85], [4.95, 8.92, 23.35], [2.32, 6.0, 23.66], [1.22, 7.59, 24.31], [3.85, 5.12, 24.54], [2.53, 8.79, 25.21], [5.01, 6.46, 25.44], [4.73, 6.61, 48.55], [2.9, 3.46, 48.55], [0.41, 0.81, 48.28], [2.15, 9.25, 48.27], [3.81, 5.03, 47.06], [1.52, 2.48, 46.87], [1.04, 7.58, 46.87], [3.81, 10.12, 46.66], [0.41, 4.16, 45.47], [2.15, 5.91, 45.46], [4.7, 8.52, 45.19], [2.92, 1.55, 45.19], [0.37, 1.52, 42.54], [2.2, 8.58, 42.54], [4.69, 5.93, 42.32], [2.95, 4.16, 42.33], [1.29, 10.14, 41.03], [3.6, 7.6, 40.89], [4.04, 2.51, 40.88], [1.29, 5.05, 40.73], [4.69, 9.25, 39.43], [2.96, 0.85, 39.43], [0.38, 3.49, 39.22], [2.21, 6.61, 39.23], [4.74, 6.6, 36.58], [2.91, 3.48, 36.59], [0.42, 0.85, 36.38], [2.15, 9.25, 36.37], [3.82, 5.04, 35.08], [1.51, 2.51, 34.93], [1.07, 7.59, 34.92], [3.82, 10.13, 34.78], [0.42, 4.16, 33.48], [2.16, 5.93, 33.48], [4.73, 8.57, 33.27], [2.9, 1.52, 33.27], [0.37, 1.56, 30.59], [2.2, 8.56, 30.61], [4.68, 5.92, 30.44], [2.94, 4.16, 30.41], [1.29, 10.14, 29.12], [3.63, 7.59, 28.98], [4.01, 2.52, 28.94], [1.28, 5.07, 28.84], [4.7, 9.25, 27.54], [2.94, 0.82, 27.53], [0.38, 3.51, 27.33], [2.2, 6.63, 27.36]], "largest_force_eV_per_A": 0.031}, "notes_on_the_results": {"warnings": ["ZrO₂'s bare levels, and so the dipole, are those of its partly filled plane, and may be far from a real surface's. So may the line-up, where the crystals hardly bond."]}, "run_times": ["structure search with the learned potential PET-MAD and D3 (132 atoms): 351 s on 16 vCPUs (AMD EPYC).", "r²SCAN+rVV10 potentials and edges of a bulk crystal in our DFT code, 2 runs (12 to 24 atoms): 8 to 32 s each on 16 vCPUs (Intel Xeon).", "HSE06 band edges of a bulk crystal in our DFT code (12 atoms): 8 s on 16 vCPUs (AMD EPYC).", "HSE06 band edges of a bulk crystal in our DFT code (24 atoms): 33 s on 60 vCPUs (Intel Xeon).", "r²SCAN+rVV10 relaxation of a slab in our DFT code, 3 runs (48 to 132 atoms): 28 to 594 s each on 16 vCPUs (AMD EPYC, Intel Xeon).", "r²SCAN+rVV10 single point of a slab in our DFT code, 3 runs (48 to 132 atoms): 26 to 96 s each on 16 vCPUs (AMD EPYC, Intel Xeon)."]}